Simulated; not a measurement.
{"formula": "Pd2Pt6Al", "space_group": "P4_2/mnm", "property": "orbital make-up of the electronic states", "method": {"name": "r²SCAN, with Löwdin's projections of the states", "program": "our DFT code", "known_error": "In our tests on 61 crystals, our DFT code and VASP agreed within 0.05 eV on a centre and 1 point on a share nine times in ten, but another choice of orbitals often changes a share by 10 to 60% of itself, and typically moves a centre by 0.1 eV, or by 0.3 for an early metal's d and 0.7 for a metal's p."}, "notes": ["Our DFT code projects the states on free atoms' orbitals, made orthogonal by Löwdin's method, and our own script averages over energy, so counts and shares are approximate.", "A shell's centre is the mean energy of the middle 80% of its filled states, over all its element's atoms, and its marks are the means around their 10% and 90% points. Its count includes its share of the bonds, so a formally empty shell has one too.", "Energies are from the Fermi level, and states are counted down to −12 eV, or −17 for Al 3p. A shell may have gaps between its marks, so its centre is a mean and needn't be a level. Weight in a distant band can pull a mark far out, and the centre too.", "Densities of states are of both spins, and are converged to about 5%, except beside narrow peaks and in dips. Those at the Fermi level are averaged over about 0.1 eV, so beside a steep edge they take in its tail.", "The rest of the states lies in shells that aren't named, such as most elements' outer s, or in no orbital, as between the atoms. Most metals' empty p shells aren't projected on, so their neighbours' counts and shares take in part of that weight.", "These states are calculated without spin–orbit coupling, which would split Pt 5d."], "structure": {"cell": {"a": 8.307, "c": 3.89}, "sites": [["Pd", "4f", 0.3365, 0.3365, 0], ["Pt", "4g", 0.3378, 0.6622, 0], ["Pt", "8i", -0.0013, 0.6707, 0], ["Al", "2a", 0, 0, 0]], "relaxed_in": "r²SCAN", "starting_structure": "a guess, made by putting other elements into another crystal's structure, and relaxing or resizing it with learned potentials"}, "values": {"filled_shells": {"Pd 4d": {"electrons_per_atom": 9.2, "centre_eV": -3.06, "lower_mark_eV": -5.7, "upper_mark_eV": -0.8}, "Pt 5d": {"electrons_per_atom": 9.0, "centre_eV": -3.33, "lower_mark_eV": -5.9, "upper_mark_eV": -0.8}, "Al 3p": {"electrons_per_atom": 2.1, "centre_eV": -4.67, "lower_mark_eV": -7.3, "upper_mark_eV": -1.6}}, "states_at_the_fermi_level_per_eV_per_atom": 0.99, "mean_states_per_eV_per_atom_in_ranges_from_the_fermi_level": {"−1.5 to 0 eV": 1.25, "−0.3 to 0 eV": 0.9, "0 to 0.3 eV": 0.82, "0 to 1.5 eV": 0.44}, "shares_at_the_fermi_level_percent": {"Pt 5d": 68, "Pd 4d": 22, "Al 3p": 2, "the rest": 8}, "states_at_the_fermi_level_per_eV_per_atom_of_its_element": {"Pd 4d": 1.0, "Pt 5d": 1.01, "Al 3p": 0.14}}, "ground_state": {"method": "r²SCAN", "program": "our DFT code", "energy_above_hull_meV_per_atom": 2, "magnetic_order": "none"}, "notes_on_the_results": {"notes": ["Within 1.5 eV of the Fermi level the density of states, per eV and atom and averaged over about 0.1 eV, is highest (1.78) at −0.90 eV. Within 1.5 eV of the Fermi level it is lowest (0.19) at the upper end of that range."]}, "run_times": {"this_property": ["Our DFT code, r²SCAN single point with density of states (18 atoms, 225 k-points, 1,088-point k-mesh for the density of states): 51 s on 16 vCPUs (Intel Xeon)."]}}